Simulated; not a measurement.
{"property": "how strain changes a point defect's energies", "host": "bixbyite In2O3", "formula": "In2O3", "defect": "Ga on a site of In paired with an interstitial H", "symbol": "Ga_In–H_i", "method": "Plane-wave PAW DFT, in a supercell of 160 sites with one k-point away from Γ, Gaussian smearing of 0.01 eV and no symmetry, at 0 K and without vibrations, dispersion or spin–orbit coupling. Each charge starts from its own lowest site, structure and spin, which a search of many sites, rebonded shapes and random moves had found in r²SCAN and HSE06, without strain and with an older build. HSE06 relaxed the atoms to 0.005 eV/Å without strain, and to 0.01 at each strain of the series. DD-r²SCAN and r²SCAN each moved the atoms again, without strain. Each method has its own lattice and elastic constants, and its cutoff's middle is 510 eV in HSE06, 570 eV in DD-r²SCAN and 570 eV in r²SCAN. DD-r²SCAN is a dielectric-dependent global hybrid on r²SCAN, whose 23.2% of exact exchange is the inverse of r²SCAN's optical permittivity. Each relaxed cell was searched for lower electronic states. A strained one starts from the unstrained structure and magnetic order, so another form may come lower under strain. Dipoles come from the stress less the perfect supercell's, averaged over the defect's own symmetry. Charged formation energies have Kumagai and Oba's correction, with r²SCAN's static permittivity and its slope in the strain. Their dipoles take the band edge's own slope, in place of the program's estimated offset.", "known_error": "Against measurements, and as a share of their mean size, HSE06 missed the volumes of 12 dopants in Si, Ge, GaAs and diamond by 20% on average, the pressure shifts of 16 levels in Si, Ge, GaAs and InP by 19%, and the traceless dipoles of 6 defects in Si and diamond by 26%, with every clear sign right. Most of those levels' shifts are largely the band's own. No other host was checked, and so no oxide or nitride.", "definitions": "Strain and stress are positive in tension. The conventional cell's a lies along x and its b in the plane of x and y, and tensors are listed as xx, yy, zz, yz, xz and xy. The elastic dipole is minus the formation energy's slope in the strain, with the atoms' chemical potentials fixed. The relaxation volume is that energy's slope in the pressure, where 1 Å³ is 6.24 meV/GPa. It's the crystal's change of volume at a fixed number of sites. An atom's listed neighbours are only its nearest, and may leave out bonds that are over about a tenth longer. A charged defect's values depend on where its electrons go, and have the Fermi level tied to the valence band's top unless they name the conduction band. Where a strain splits either edge, dipoles and slopes take its mean, while the series takes the highest valence state and the lowest conduction one. Under biaxial strain the crystal is a film on the named plane with a free face, and under uniaxial stress a bar along the named direction with free sides, both by linear elasticity. Slopes are for the printed orientation under each equivalent plane or direction. The series takes at each sign the one that lowers the energy most, as if the defect could turn. The values hold only for the printed form and its copies under the host's symmetry. Any form on an unlike site or along an unlike bond wasn't strained, though it can lie close in energy and have slopes of the other sign.", "notes": [], "host_crystal": {"space_group": "Ia-3", "a_b_c_Å": {"HSE06": [10.139, 10.139, 10.139], "DD-r²SCAN": [10.079, 10.079, 10.079], "r²SCAN": [10.157, 10.157, 10.157]}, "volume_per_atom_Å3": {"HSE06": 13.03, "DD-r²SCAN": 12.8, "r²SCAN": 13.1}, "bulk_modulus_GPa": {"HSE06": 171, "DD-r²SCAN": 186, "r²SCAN": 169}, "elastic_constants_in_HSE06_GPa": {"C11": 260, "C12": 127, "C44": 67}, "band_gap_eV": {"HSE06": 2.64, "DD-r²SCAN": 3.67, "r²SCAN": 1.67}, "gap_under_pressure_meV_per_GPa": {"HSE06": 37.1, "DD-r²SCAN": 35.6, "r²SCAN": 33.7}, "dipole_to_add_per_unit_charge_for_the_conduction_band_in_HSE06_eV": [6.3, 6.3, 6.3, 0.0, 0.0, 0.0]}, "states": [{"charge": 1, "net_spin_μB": 0, "structure_in_HSE06": {"point_group_within_0.1_Å": "1", "in_words": "One Ga has 5 O at 1.89 to 2.09 Å, and lies 0.21 Å from a site of In, which in the perfect crystal has 6 neighbours at a mean 2.19 Å. One H lies between the sites, with 1 O at 0.98 Å. The host's other largest moves are O by 0.45 Å.", "nearest_atoms_Å": ["H 0.96 -1.26 1.10", "Ga -0.96 1.26 -1.09", "O 0.57 -0.59 0.50", "O -1.94 2.08 -2.48", "O 0.18 0.21 -2.30", "O 0.56 2.28 -0.29", "O -2.18 -0.12 -0.30", "O -2.04 2.52 0.17"]}, "Bader_charges_and_volumes_in_HSE06": "Ga +1.98 e and 8.4 Å³; H +0.60 e and 1.5 Å³; the perfect host's In +1.97 e and 12.1 Å³; the perfect host's O -1.32 e and 13.6 Å³", "elastic_dipole_eV": {"HSE06": [-3.2, -4.5, -5.5, -1.2, 1.0, -0.8], "DD-r²SCAN": [-3.7, -5.0, -6.1, -1.3, 1.0, -0.8], "r²SCAN": [-3.2, -4.5, -5.5, -1.3, 1.0, -0.7]}, "relaxation_volume_Å3": {"HSE06": -4.1, "DD-r²SCAN": -4.3, "r²SCAN": -4.1}, "relaxation_volume_with_the_Fermi_level_at_the_conduction_band_Å3": {"HSE06": 1.8, "DD-r²SCAN": 1.4, "r²SCAN": 1.3}, "slopes_of_the_formation_energy": {"meV_per_%_of_biaxial_strain": {"(0 0 1)": {"HSE06": 23, "DD-r²SCAN": 26, "r²SCAN": 22}, "(0 1 0)": {"HSE06": 43, "DD-r²SCAN": 47, "r²SCAN": 42}, "(1 0 0)": {"HSE06": 69, "DD-r²SCAN": 73, "r²SCAN": 67}}, "meV_per_%_of_strain_under_uniaxial_stress": {"[1 1 0]": {"HSE06": 18, "DD-r²SCAN": 19, "r²SCAN": 17}, "[1 -1 0]": {"HSE06": -2, "DD-r²SCAN": -1, "r²SCAN": -2}, "[1 0 -1]": {"HSE06": 28, "DD-r²SCAN": 29, "r²SCAN": 27}, "[1 0 1]": {"HSE06": 2, "DD-r²SCAN": 4, "r²SCAN": 1}, "[0 1 -1]": {"HSE06": 8, "DD-r²SCAN": 8, "r²SCAN": 6}, "[0 1 1]": {"HSE06": 39, "DD-r²SCAN": 42, "r²SCAN": 40}}}}], "agreement_of_the_methods": "Each of the defect's volumes and slopes has 3 methods. Of the 9 that aren't close to zero, they agree on every sign, and their range is a median 11% of the largest size.", "series_in_HSE06": {"hydrostatic_pressure": {"volume_change_%": [-1.5, 0.0, 1.5], "pressure_GPa": [2.66, 0.0, -2.47], "band_gap_eV": [2.734, 2.637, 2.543], "charge_+1": {"change_in_formation_energy_meV": [-68, 0, 64], "the_same_at_the_conduction_band_meV": [28, 0, -31], "mean_distance_from_Ga_to_its_5_nearest_O_Å": [1.978, 1.988, 1.997], "mean_distance_from_H_to_its_1_nearest_O_Å": [0.977, 0.977, 0.977]}}, "biaxial_strain_on_(0 0 1)_unless_another_is_named": {"strain_%": [-2.0, -1.0, 0.0, 1.0, 2.0], "stress_GPa": [-5.54, -2.7, 0.0, 2.56, 4.99], "volume_change_per_unit_strain": 1.02, "band_gap_eV": [2.72, 2.685, 2.637, 2.558, 2.467], "rise_of_the_valence_top_beyond_its_mean_slope_meV": [38, 15, 0, 13, 33], "charge_+1": {"plane": ["(1 0 0)", "(1 0 0)", null, "(0 0 1)", "(0 0 1)"], "change_in_formation_energy_meV": [-110, -56, 0, 34, 74], "the_same_at_the_conduction_band_meV": [-27, -8, 0, -45, -96], "mean_distance_from_Ga_to_its_5_nearest_O_Å": [1.975, 1.981, 1.988, 1.994, 2.001], "mean_distance_from_H_to_its_1_nearest_O_Å": [0.983, 0.98, 0.977, 0.978, 0.978]}}, "uniaxial_stress_along_[1 1 0]_unless_another_is_named": {"strain_%": [-1.0, 0.0, 1.0], "stress_GPa": [-1.81, 0.0, 1.74], "volume_change_per_unit_strain": 0.35, "band_gap_eV": [2.654, 2.637, 2.612], "rise_of_the_valence_top_beyond_its_mean_slope_meV": [5, 0, 3], "charge_+1": {"direction": ["[0 1 1]", null, "[1 -1 0]"], "change_in_formation_energy_meV": [-35, 0, 0], "the_same_at_the_conduction_band_meV": [-18, 0, -26], "mean_distance_from_Ga_to_its_5_nearest_O_Å": [1.984, 1.988, 1.99], "mean_distance_from_H_to_its_1_nearest_O_Å": [0.977, 0.977, 0.978]}}}, "run_times": ["HSE06 relaxation and search for lower states of the perfect supercell, in the DFT code (160 atoms): 33 s on one H200.", "HSE06 relaxation and search for lower states, in the DFT code (161 atoms): 41 s on one H100.", "HSE06 relaxations and searches for lower states under strain of the perfect supercell, in the DFT code (160 atoms): 53 s on one H100.", "HSE06 relaxations and searches for lower states under strain of the perfect supercell, in the DFT code, 4 runs (160 atoms): 56 to 116 s each on one H200.", "HSE06 relaxations and searches for lower states under strain, in the DFT code (161 atoms): 232 s on one H100.", "DD-r²SCAN relaxation and search for lower states of the perfect supercell, in the DFT code (160 atoms): 50 s on one H100.", "DD-r²SCAN relaxation and search for lower states, in the DFT code (161 atoms): 45 s on one H100.", "r²SCAN relaxation and search for lower states of the perfect supercell, in the DFT code (160 atoms): 91 s on 16 vCPUs (AMD EPYC).", "r²SCAN relaxation and search for lower states, in the DFT code (161 atoms): 90 s on 16 vCPUs (AMD EPYC)."]}